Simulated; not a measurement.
{"property": "ideal shear strength", "host": "CuAl2", "host_structure": "C16", "load": "shear on (0 1 1) along [1 1 -1]", "series": ["Ideal strengths of C16 CuAl2", "The ideal strength of C16 crystals in shear on (0 1 1) along [1 1 -1]"], "definition": "The crystal's (0 1 1) planes, whose normal is z, are sheared evenly towards [1 1 -1], which is x, with its atoms and the other five stresses relaxed. The ideal strength is the first peak of the true stress against the engineering strain, along a path that keeps the cell's periodicity and the symmetry that the load leaves. It is an upper bound for a crystal with no defects, and real ones usually fail far below it.", "method": "r²SCAN, PBEsol and RPBE each relaxed the crystal and followed its own path, in VASP 6.6.1 (a patched build), in a cell of 6 atoms with 1,000 k-points and Methfessel–Paxton smearing of 0.2 eV. All values are from plane waves to 600 eV and the PAW datasets Cu_GW and Al. Stresses were corrected for the basis's Pulay stress. An optimiser of ours relaxed whatever the load's symmetry leaves free, until what was left should change the stress by about 1% or 0.02 GPa, though a point, even the peak, can be some 6% high where the crystal is about to give way. The highest point was then nudged, within that symmetry, and relaxed again more tightly. A fall of under 2% or 0.12 GPa isn't counted as a peak. The peak is the highest calculated point, so its strain can be off by half a step, and its stress can be about 2% low. The runs had no spin. r²SCAN's path was tested near its highest stress, and further back if it was unstable there. The test took the phonons by finite displacements (Phonopy), at the 3 wavevectors of a supercell of 18 atoms with 144 k-points, and long waves in every direction from the elastic constants under that stress. It misses instabilities at other wavevectors, and any that has healed by that strain. Wavevectors are in the conventional cell's reciprocal vectors. There is no spin–orbit coupling, zero-point motion or temperature.", "known_errors": "On the cases calculated so far, the main method missed its check against published measurements, most of them taken from abstracts or at second hand: a crystal's lowest limit in shear differed from the stress at an indenter's first pop-in by 38% (1.9 GPa) at the median of 22 crystals, and was the higher in 12, and the order was right in 83% of the pairs whose measurements differ by over 30%. In a sample of cases, a finer k-mesh with less smearing moved most peaks by under 1%, but several metals' by up to 7%. Where a curve pauses, the mesh can also decide whether that pause counts as the first peak, and so change the value severalfold. Single points in a second code, our DFT code, on the same structures gave most peak stresses within 2%, and all over 1 GPa within 6%. A metal's first slope is less certain than its peak. ", "peak_stress_GPa": {"r2SCAN": 8.81, "PBEsol": 8.47, "RPBE": 7.09}, "agreement": "The methods span 1.72 GPa, or 21% of their mean size.", "strain_at_the_peak_percent": {"r2SCAN": 22.6, "PBEsol": 22.8, "RPBE": 22.9}, "how_the_path_ends": {"r2SCAN, PBEsol and RPBE": "The stress passes through a smooth peak."}, "earlier_instability": "In r²SCAN no tested phonon or long wave is clearly unstable at a strain of 21.0%, where the stress is 98% of its highest.", "peak_stress_over_modulus_under_this_load_r2SCAN": 0.157, "unstrained_crystal": {"space_group": "I4/mcm (140)", "conventional_cell_to_which_the_indices_refer": {"r2SCAN": {"a_ang": 5.986, "c_ang": 4.807}, "PBEsol": {"a_ang": 5.997, "c_ang": 4.826}, "RPBE": {"a_ang": 6.101, "c_ang": 4.917}}, "modulus_under_this_load_from_the_elastic_constants_r2SCAN_GPa": 56, "the_same_from_a_parabola_through_the_path's_first_three_points_r2SCAN_GPa": 54, "structure_r2SCAN": {"cell_ang": [[-1.187, 2.87, 3.748], [-1.187, -4.72, 0.0], [4.867, 0.0, 0.0]], "atoms_ang": ["Cu -0.593 -0.463 0.937", "Cu -1.780 -1.388 2.811", "Al 3.014 1.140 2.472", "Al -0.520 -2.990 1.276", "Al 1.840 -1.150 0.598", "Al 0.654 -0.701 3.150"]}}, "path_r2SCAN": {"columns": ["strain_percent", "stress_GPa", "energy_meV_per_atom", "volume_change_percent", "strain_along_z_percent", "the_Cu–Al_bond_that_stretches_most_ang"], "rows": ["0.0 | 0.0 | 0.0 | 0.0 | 0.0 | 2.551", "1.4 | 0.72 | 0.5 | 0.0 | 0.1 | 2.564", "3.5 | 1.67 | 2.7 | 0.1 | 0.3 | 2.587", "5.2 | 2.27 | 5.9 | 0.1 | 0.9 | 2.612", "6.1 | 2.42 | 7.7 | 0.2 | 1.2 | 2.625", "7.0 | 2.53 | 9.6 | 0.3 | 1.5 | 2.639", "10.5 | 4.17 | 19.7 | 0.7 | 2.3 | 2.688", "14.0 | 6.42 | 36.1 | 1.2 | 3.1 | 2.744", "17.5 | 7.73 | 57.8 | 1.8 | 4.5 | 2.813", "21.0 | 8.66 | 82.5 | 2.6 | 5.9 | 2.886", "22.6 | 8.81 | 94.4 | 3.0 | 6.5 | 2.971", "24.5 | 8.61 | 108.3 | 3.4 | 7.1 | 3.076", "28.0 | 7.34 | 131.7 | 4.5 | 8.1 | 3.298"]}, "tests_of_stability_r2SCAN": {"columns": ["strain_percent", "lowest_phonon", "stiffness_of_the_softest_long_wave_GPa"], "rows": ["21.0 | 1.22 THz at q = (0, 0, 0.667) | 16.4"]}, "path_PBEsol_strain_percent_and_stress_GPa": "0.0 0.0; 1.4 0.71; 3.5 1.64; 7.0 2.66; 10.5 4.1; 14.0 6.22; 17.5 7.61; 21.0 8.35; 22.8 8.47; 24.5 8.36; 25.4 8.12; 26.2 7.81; 28.0 6.97", "path_RPBE_strain_percent_and_stress_GPa": "0.0 0.0; 1.4 0.58; 3.5 1.39; 7.0 2.26; 10.5 3.42; 14.0 5.21; 17.5 6.34; 21.0 6.96; 22.9 7.09; 24.5 7.02; 25.4 6.81; 26.2 6.51; 28.0 5.67", "at_the_highest_stress_r2SCAN": {"space_group": "P-1 (2)", "stresses_xx_yy_zz_yz_xz_xy_GPa_tension_positive": [0.03, 0.02, 0.02, 0.0, 8.81, 0.0], "bonds_in_the_cell_with_their_lengths_unstrained_and_here_ang": ["2 Cu–Al: 2.55 to 2.97", "2 Al–Al: 3.07 to 3.44", "2 Cu–Al: 2.55 to 2.81", "1 Al–Al: 2.85 to 3.07", "2 Al–Al: 3.07 to 3.28", "1 Al–Al: 2.70 to 2.87", "2 Cu–Al: 2.55 to 2.59", "9 more sets", "1 Al–Al: 2.85 to 2.73", "2 Al–Al: 3.07 to 2.82", "2 Al–Al: 3.07 to 2.71"], "structure": {"cell_ang": [[-0.406, 2.594, 3.991], [-1.017, -4.654, 0.0], [4.775, 0.0, 0.0]], "atoms_ang": ["Cu -0.404 -0.498 0.986", "Cu -1.019 -1.562 3.005", "Al 3.386 0.977 2.714", "Al -0.034 -3.037 1.276", "Al 1.967 -1.150 0.668", "Al 1.385 -0.909 3.323"]}}, "run_times": ["r²SCAN relaxation of the crystal, in VASP (6 atoms): 330 s on 32 vCPUs (AMD EPYC).", "r²SCAN relaxations along the path, in VASP, 4 runs (6 atoms): 420 to 1,428 s each on 32 vCPUs (AMD EPYC).", "r²SCAN phonons and stiffness of the unstrained crystal, in VASP (24 atoms): 1,826 s on 32 vCPUs (Intel Xeon).", "r²SCAN phonons and stiffness of the strained crystal, in VASP (18 atoms): 4,497 s on 32 vCPUs (AMD EPYC).", "PBEsol relaxation of the crystal, in VASP (6 atoms): 41 s on 32 vCPUs (AMD EPYC).", "PBEsol relaxations along the path, in VASP (6 atoms): 1,204 s on 32 vCPUs (Intel Xeon).", "RPBE relaxation of the crystal, in VASP (6 atoms): 67 s on 32 vCPUs (AMD EPYC).", "RPBE relaxations along the path, in VASP, 2 runs (6 atoms): 377 to 1,209 s each on 32 vCPUs (AMD EPYC, Intel Xeon)."]}